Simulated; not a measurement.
{"property": "energy of slip along a plane", "host": "Pt", "host_structure": "fcc", "slip": "slip by 1/6[1 1 -2] on (1 1 1)", "condition": "+3% of normal strain", "series": ["The slip by 1/6[1 1 -2] on (1 1 1) in fcc Pt, by normal strain"], "definition": "It's the generalised stacking-fault energy: the excess over the perfect crystal, for each unit of area, as the crystal above a plane slips on that below. Its highest value is the unstable fault energy, and isn't a dislocation's Peierls barrier. On the straight path the atoms and the cell relax only along the normal. No atom relaxes along the vector, and the plane keeps its smallest cell, so a lower route may exist. The strain lies along the normal, with the plane's lattice held. Every functional's energy is at r²SCAN's constant normal stress, and counts the work done against that, which is most of the strain's effect, so their agreement on it says little.", "method": "r²SCAN, with plane waves and PAW, in a leaning periodic cell of 9 atoms with no vacuum, and one slip plane in its 21 Å. The learned potential PET-MAD mapped 77 shifts, up to 0.6 Å to either side of the straight path, in the unstrained neutral crystal. It found no route over 4% lower, and r²SCAN's top fell by under 2% when it was shaken and freed sideways. The plane waves faded out smoothly about a cutoff of 570 eV, with Gaussian smearing of 0.2 eV, and energies are taken to zero width. It was relaxed on 16×16×2 (generalised) k-points, and its energy is on 31×31×4 (generalised). The DFT code's search for lower electronic states ran on each final structure, and included magnetic ones. PBEsol, RPBE and LDA repeated the highest points and the end as single points on r²SCAN's structures, at 330, 330 and 330 eV. The structures were scaled by 0.994 for PBEsol, 1.013 for RPBE and 0.988 for LDA, which brings the pure host to that functional's own volume. There is no spin–orbit coupling, and no vibration or temperature. Neighbours are listed out to 3.40 Å, or to 1.22 times the nearest one's distance if that is more.", "known_errors": "The energy of slip hasn't been checked against measurements. Cells half as long again moved six curves' tops by 0.3% on average. A search on a wider grid, with about four times the points, found no lower unbroken path for any of 20 curves drawn at random. The effect of strain or of carriers hasn't been checked against measurements.", "geometry_r2SCAN": {"vector_in_the_printed_cells_ang": [1.394, 0.805, 0.0], "its_length_ang": 1.609, "gap_between_the_atomic_planes_ang": 2.344}, "straight_path": {"highest_energy_mJ_per_m2": {"r2SCAN": 247, "PBEsol": 250, "RPBE": 196, "LDA": 266}, "agreement": "The methods agree on the sign. They span 70, or 29% of their mean size.", "its_share_of_the_vector": 1.0, "remark": "The energy rises to the end, so no barrier holds the fault there.", "steepest_slope_r2SCAN_GPa": 2.41, "curve_r2SCAN": {"share_of_the_vector": [0.1, 0.2, 0.3, 0.4, 0.5, 0.6, 0.7, 0.8, 0.9, 1.0], "energy_mJ_per_m2": [15.8, 49.2, 85.3, 119, 151, 181, 209, 231, 243, 247], "restoring_stress_GPa": [1.86, 2.41, 2.32, 2.11, 1.94, 1.78, 1.48, 0.94, 0.31, 0.0], "expansion_along_the_normal_ang": [0.01, 0.04, 0.07, 0.09, 0.11, 0.12, 0.12, 0.12, 0.1, 0.1], "shortest_distance_across_the_plane_ang": ["Pt–Pt 2.81", "Pt–Pt 2.79", "Pt–Pt 2.79", "Pt–Pt 2.78", "Pt–Pt 2.79", "Pt–Pt 2.80", "Pt–Pt 2.81", "Pt–Pt 2.83", "Pt–Pt 2.85", "Pt–Pt 2.89"]}, "at_the_highest_point_r2SCAN": {"on_the_coarser_mesh_mJ_per_m2": 257, "nearest_inequivalent_atoms": [{"element": "Pt", "height_ang": -3.57, "neighbours_ang": "6 Pt at 2.787, 3 Pt at 2.839, 3 Pt at 2.865", "bader_charge_e": 0.0}, {"element": "Pt", "height_ang": -1.2, "neighbours_ang": "6 Pt at 2.787, 3 Pt at 2.865, 3 Pt at 2.890", "bader_charge_e": -0.01}], "cell_ang": [[2.787, 0.0, 0.0], [1.394, 2.414, 0.0], [-1.394, 0.805, 21.198]], "atoms_ang": ["Pt 1.394 0.805 1.116", "Pt 2.787 1.609 3.459", "Pt 1.394 2.414 5.798", "Pt 1.394 0.805 8.169", "Pt 1.394 2.414 10.571", "Pt 1.394 0.805 12.942", "Pt 0.000 1.609 15.281", "Pt 1.394 2.414 17.624", "Pt 1.394 0.805 19.969"]}}, "energy_at_the_straight_path's_end_mJ_per_m2": {"r2SCAN": 247, "PBEsol": 250, "RPBE": 196, "LDA": 266}, "perfect_crystal_r2SCAN": {"space_group": "Fm-3m (225)", "unstrained_cell_to_which_the_indices_refer": {"a_ang": 3.942, "b_ang": 3.942, "c_ang": 3.942, "alpha": 90.0, "beta": 90.0, "gamma": 90.0}, "bulk_modulus_at_fixed_shape_and_sites_GPa": 271, "stress_xx_yy_zz_GPa_tension_positive": [6.1, 6.1, 9.3], "atoms": [{"element": "Pt", "neighbours_ang": "6 Pt at 2.787, 6 Pt at 2.843", "bader_charge_e": 0.0}]}, "run_times": ["r²SCAN relaxation of the perfect crystal, in the DFT code (1 atoms): 16 s on 8 vCPUs (AMD EPYC).", "a search of paths of slip on the learned potential PET-MAD (6 atoms): 19 s on 16 vCPUs (AMD EPYC).", "r²SCAN single points of the perfect crystal, in the DFT code (9 atoms): 570 s on 8 vCPUs (Intel Xeon).", "r²SCAN relaxations and single points along a slip, in the DFT code (9 atoms): 3,258 s on 16 vCPUs (Intel Xeon).", "r²SCAN relaxations and single points along a slip, in the DFT code, in which at least one calculation stopped for want of memory (9 atoms): 353 s on 16 vCPUs (AMD EPYC 9R45).", "PBEsol search for the perfect crystal's volume, in the DFT code (1 atoms): 5 s on 8 vCPUs (AMD EPYC).", "PBEsol single points on r²SCAN's structures, in the DFT code (9 atoms): 201 s on 16 vCPUs (Intel Xeon).", "RPBE search for the perfect crystal's volume, in the DFT code (1 atoms): 5 s on 8 vCPUs (AMD EPYC).", "RPBE single points on r²SCAN's structures, in the DFT code (9 atoms): 122 s on 16 vCPUs (Intel Xeon).", "LDA search for the perfect crystal's volume, in the DFT code (1 atoms): 4 s on 8 vCPUs (AMD EPYC).", "LDA single points on r²SCAN's structures, in the DFT code (9 atoms): 349 s on 16 vCPUs (Intel Xeon)."]}